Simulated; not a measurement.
{"material": "F-43m GaSb(100) on Fm-3m RbF(100)", "family": "junctions of semiconductors and insulators", "design": {"substrate": "RbF", "film": "GaSb", "fit": 1}, "method": "One abrupt interface between two stoichiometric slabs in vacuum, at 0 K, with the film strained to the substrate. Indices are on the axes of each space group's standard setting. Each crystal was relaxed beforehand in r²SCAN+rVV10 in VASP. The learned potential PET-MAD ranked its faces and endings, and with D3 chose the arrangement, and but for magnetic metals and some other magnets set the film's thinning and inner displacements and each slab's far face, which DFT holds as they are. r²SCAN+rVV10 in our DFT code (PAW, 480 eV, dipole correction) relaxed up to 6 Å on each side of the interface, and the same atoms of each slab alone, for up to three pairs of endings. The values are those of the pair with the highest work of separation less the cost of its two cuts, which is the potential's less what the bare slabs gain in DFT. Band edges are those of the unstrained bulk crystals in HSE06, plus any spin–orbit shift from r²SCAN in VASP, lined up by the atoms' potentials in each slab's middle, and followed to the interface along any field there.", "check_against_measurements": {"summary": "The valence offsets were compared with published measurements on 103 pairs, whatever face was measured, and the conduction offsets on 40, many of them derived from measured gaps. They were 0.91 and 0.93 eV off (root mean square). Half of the valence offsets were within 0.38 eV, but 19 missed by over 1 eV, and the worst by 3.9 eV. Sorted afterwards, those with a face that is said to be made neutral by a partly filled plane, or with a warning of a field, did no better than predicting no change, and those with a gap of over 6 eV were about 1.2 eV off. The work and the dipole are unchecked. About a fifth of the library was added after this comparison: most of its magnets, ordered alloys and semimetals, every crystal of over 24 atoms, and those with Pr, Nd or a noble gas.", "properties": {"valence offset": {"bar": "missed, with a mean error in a change of 0.92 eV, against a bar of 0.35 and 1.76 for predicting no change", "least_change_taken_as_resolved": "0.95 eV"}, "conduction offset": {"bar": "missed, with a mean error in a change of 0.70 eV, against a bar of 0.35 and 1.42 for predicting no change", "least_change_taken_as_resolved": "0.95 eV"}}}, "known_limit": "Our DFT code often warns that a k-mesh, which is shifted off Γ, lacks the crystal's symmetry. For 107 bulk crystals with that warning, the HSE06 gaps were within 0.1 eV of VASP's. Its effect on the slabs is untested.", "warnings": ["Nothing tests how far the two crystals would react in time, or whether this interface could be grown. Other faces, endings or oxygen contents can give very different values."], "caution": "Some of these results are doubtful; see the notes after them.", "substrate": {"formula": "RbF", "space_group": "Fm-3m", "lattice_lengths_A": [5.588, 5.588, 5.588], "face": "(100)", "cells_in_the_ending": 1, "outer_planes_before_relaxing": "RbF, RbF at 2.8 Å", "on_the_relaxed_bare_face": "each element's outermost atom lies at a depth of 0.0 Å for Rb and 0.1 Å for F", "hse06_gap_eV": 7.74, "r2scan_rvv10_gap_without_spin_orbit_coupling_eV": 6.35, "spin_orbit_coupling_included": true, "bare_ionisation_energy_eV": 7.3, "bare_electron_affinity_eV": -0.44}, "film": {"formula": "GaSb", "space_group": "F-43m", "lattice_lengths_A": [6.11, 6.11, 6.11], "face": "(100)", "cells_in_the_ending": 2, "outer_planes_before_relaxing": "Ga, Sb₂ at 1.5 Å", "on_the_relaxed_bare_face": "each element's outermost atom lies at a depth of 0.0 Å for Ga and 0.1 Å for Sb", "note": "The lattice lengths are the unstrained crystal's, and the bare levels the strained film's.", "hse06_gap_eV": 0.61, "r2scan_rvv10_gap_without_spin_orbit_coupling_eV": 0.49, "spin_orbit_coupling_included": true, "bare_ionisation_energy_eV": 4.42, "bare_electron_affinity_eV": 3.8}, "fit": "4 cells of GaSb(100) on 5 of RbF(100), with [01-1] along [01-3], in 78.1 Å² and 134 atoms; the film is strained by +2.3% and +2.3% in the plane and −2.1% along its normal", "values": {"valence_offset_eV": 4.75, "conduction_offset_eV": -2.38, "work_of_separation_J_per_m2": 0.35, "shortest_distance_across_A": 1.91, "interface_dipole_eV": 1.86, "alignment": "straddling (type I), with the lower conduction edge in GaSb and the higher valence edge in GaSb"}, "standard_errors": {}, "definitions": {"valence_offset_eV": "The film's valence edge less the substrate's.", "conduction_offset_eV": "The film's conduction edge less the substrate's.", "work_of_separation_J_per_m2": "The energy to part the interface into two relaxed slabs, with the film still strained.", "shortest_distance_across_A": "The shortest distance between an atom of the substrate and one of the film.", "interface_dipole_eV": "How far joining raises the film's levels against the substrate's, from where a common vacuum level puts them."}, "search": ["the learned potential PET-MAD, with D3's dispersion, relaxed 32 placings of 2 pairs of endings, and has a work of separation of 0.37 J/m² for this one", "RbF ends, before relaxing and in one cell of its face, in RbF, RbF at 2.8 Å", "GaSb(100) is made neutral by a partly filled outer plane, and ends, before relaxing and in 2 cells of its face, in Ga, Sb₂ at 1.5 Å"], "other_endings": ["in the same DFT with GaSb ending in Sb, Ga₂ at 1.5 Å, which ranks 0.48 J/m² behind: valence offset +2.66 eV, conduction offset −4.46 eV, dipole +0.43 eV and work of separation 0.14 J/m², with a bare ionisation energy of 5.06 eV for GaSb and Sb–F nearest across (its joined cell's furthest atom, of Sb, moved 0.96 Å; less sure, for states deep in a bare slab's gap)"], "bonding": "shortest distance across 1.91 Å (Ga–F, the film's atom first); contacts within 1.17 times their covalent radii and 0.7 Å of both atoms' shortest: Ga–F 1.3 per nm² at 1.91 Å, Sb–Rb 5.1 per nm² at 3.70–3.98 Å, Ga–Rb 1.3 per nm² at 3.70 Å", "structure": {"cell_A": [[3.951, 7.903, 0.0], [-7.903, 3.951, 0.0], [0.0, 0.0, 56.0]], "symbols": "Rb F Rb F Rb F Rb F Rb F Rb F Rb F Rb F Rb F Rb F Rb F Rb F Rb F Rb F Rb F Rb F Rb F Rb F Rb F Rb F Rb F Rb F Rb F Rb F Rb F Rb F Rb F Rb F Rb F Rb F Rb F Rb F Rb F Rb F Rb F Ga Sb Sb Ga Ga Sb Sb Ga Ga Sb Sb Ga Ga Sb Sb Ga Ga Sb Sb Ga Ga Sb Sb Ga Ga Sb Sb Ga Ga Sb Sb Ga Ga Sb Sb Ga Ga Sb Sb Ga Ga Sb Sb Ga Ga Sb Sb Ga Ga Sb Sb Ga Ga Sb Sb Ga Ga Sb Sb Ga Ga Sb Sb Ga", "substrate_atoms": 70, "positions_from_the_learned_potential_A": [[0.0, 7.9, 7.19], [-1.98, 5.93, 7.24], [-1.97, 5.94, 9.99], [-3.95, 7.91, 9.96], [-3.95, 3.95, 12.79], [-1.98, 5.93, 12.79], [-1.98, 5.93, 15.58], [-0.0, 3.95, 15.58], [-3.95, 3.95, 18.37], [-1.98, 5.93, 18.37], [-1.96, 5.93, 21.14], [-3.97, 3.99, 21.22], [-3.84, 3.86, 24.02], [-2.02, 5.97, 23.85], [-3.95, 3.95, 7.19], [-1.98, 9.88, 7.24], [-1.97, 9.89, 9.99], [0.0, 0.0, 9.96], [-3.95, 7.9, 12.79], [-1.98, 9.88, 12.79], [-1.98, 9.88, 15.58], [-0.0, 7.9, 15.58], [-3.95, 7.9, 18.37], [-1.98, 9.88, 18.37], [-1.98, 9.87, 21.15], [-3.97, 7.87, 21.26], [-3.82, 8.01, 24.11], [-1.95, 9.97, 23.84], [-3.95, 7.9, 7.19], [-5.93, 5.93, 7.24], [-5.92, 5.94, 9.99], [0.0, 3.96, 9.96], [0.0, 0.0, 12.79], [-5.93, 5.93, 12.79], [-5.93, 5.93, 15.58], [-3.95, 3.95, 15.58], [0.0, 0.0, 18.37], [-5.93, 5.93, 18.37], [-5.92, 5.93, 21.17], [-7.86, 3.99, 21.26], [3.84, 7.8, 24.11], [-5.94, 5.93, 24.95], [0.0, 0.0, 7.19], [1.98, 5.93, 7.24], [1.99, 5.94, 9.99], [0.0, 7.91, 9.96], [0.0, 3.95, 12.79], [1.98, 5.93, 12.79], [1.98, 5.93, 15.58], [-3.95, 7.9, 15.58], [0.0, 3.95, 18.37], [1.98, 5.93, 18.37], [2.0, 5.94, 21.15], [0.04, 3.92, 21.21], [-0.1, 4.05, 24.01], [1.97, 5.83, 23.84], [0.0, 3.95, 7.19], [-1.98, 1.98, 7.24], [-1.97, 1.98, 9.99], [-3.95, 3.96, 9.96], [0.0, 7.9, 12.79], [-1.98, 1.98, 12.79], [-1.98, 1.98, 15.58], [3.95, 7.9, 15.58], [0.0, 7.9, 18.37], [-1.98, 1.98, 18.37], [-1.98, 1.98, 21.14], [0.01, 7.9, 21.19], [0.01, 7.91, 23.99], [-1.92, 1.94, 23.85], [-3.94, 9.92, 48.81], [-6.77, 4.26, 48.74], [-5.06, 7.68, 48.74], [-2.96, 6.95, 47.15], [1.0, 4.97, 47.15], [0.0, 3.0, 45.61], [-3.94, 4.97, 45.61], [-1.97, 3.99, 44.13], [-5.92, 5.96, 44.13], [-6.91, 3.99, 42.63], [-4.93, 7.94, 42.63], [-0.98, 1.02, 41.13], [-4.93, 3.0, 41.13], [0.01, 3.0, 39.64], [-3.94, 4.97, 39.64], [-3.94, 9.91, 38.14], [-5.92, 5.96, 38.14], [-6.91, 3.99, 36.65], [-4.93, 7.94, 36.65], [-0.98, 1.02, 35.15], [1.0, 4.97, 35.15], [0.01, 3.0, 33.66], [-3.94, 4.97, 33.66], [-3.94, 9.91, 32.16], [-5.92, 5.96, 32.16], [-6.91, 4.0, 30.69], [-4.93, 7.93, 30.7], [-3.0, 6.94, 29.15], [1.01, 4.91, 29.15], [-0.25, 3.11, 27.59], [-3.69, 4.87, 27.58], [-5.93, 5.96, 26.84], [-1.96, 3.99, 48.81], [-0.85, 6.23, 48.74], [-3.09, 1.75, 48.74], [-0.98, 1.02, 47.15], [-4.93, 3.0, 47.15], [-1.97, 8.93, 45.61], [1.99, 6.95, 45.61], [-3.94, 9.91, 44.13], [0.01, 7.94, 44.13], [-0.98, 5.96, 42.63], [-2.96, 2.01, 42.63], [-2.96, 6.95, 41.13], [1.0, 4.97, 41.13], [-1.97, 8.92, 39.64], [1.98, 6.95, 39.64], [-1.97, 3.99, 38.14], [0.01, 7.94, 38.14], [-0.98, 5.96, 36.65], [-2.96, 2.01, 36.65], [-2.96, 6.95, 35.15], [-4.93, 3.0, 35.15], [-1.97, 8.92, 33.66], [1.98, 6.95, 33.66], [-1.97, 3.99, 32.16], [0.01, 7.94, 32.16], [-0.98, 5.97, 30.66], [-2.97, 2.01, 30.66], [-0.95, 1.04, 29.15], [-4.94, 3.07, 29.14], [-2.22, 9.06, 27.61], [2.24, 6.82, 27.61], [0.01, 7.94, 27.78]], "relaxed_positions_A": [[0.0, 7.9, 7.19], [-1.98, 5.93, 7.24], [-1.97, 5.94, 9.99], [-3.95, 7.91, 9.96], [-3.95, 3.95, 12.79], [-1.98, 5.93, 12.79], [-1.98, 5.93, 15.58], [0.0, 3.95, 15.58], [-3.95, 3.95, 18.37], [-1.98, 5.93, 18.37], [-1.96, 5.93, 21.14], [-3.98, 3.98, 21.2], [-3.84, 3.85, 24.03], [-2.02, 5.97, 23.82], [-3.95, 3.95, 7.19], [-1.98, 9.88, 7.24], [-1.97, 9.89, 9.99], [0.0, 0.0, 9.96], [-3.95, 7.9, 12.79], [-1.98, 9.88, 12.79], [-1.98, 9.88, 15.58], [0.0, 7.9, 15.58], [-3.95, 7.9, 18.37], [-1.98, 9.88, 18.37], [-1.99, 9.87, 21.15], [-3.98, 7.87, 21.24], [-3.83, 8.0, 24.12], [-1.95, 9.96, 23.81], [-3.95, 7.9, 7.19], [-5.93, 5.93, 7.24], [-5.92, 5.94, 9.99], [0.0, 3.96, 9.96], [0.0, 0.0, 12.79], [-5.93, 5.93, 12.79], [-5.93, 5.93, 15.58], [-3.95, 3.95, 15.58], [0.0, 0.0, 18.37], [-5.93, 5.93, 18.37], [-5.92, 5.93, 21.16], [-7.87, 3.99, 21.24], [3.85, 7.81, 24.12], [-5.93, 5.93, 24.95], [0.0, 0.0, 7.19], [1.98, 5.93, 7.24], [1.99, 5.94, 9.99], [0.0, 7.91, 9.96], [0.0, 3.95, 12.79], [1.98, 5.93, 12.79], [1.98, 5.93, 15.58], [-3.95, 7.9, 15.58], [0.0, 3.95, 18.37], [1.98, 5.93, 18.37], [2.0, 5.94, 21.15], [0.04, 3.92, 21.2], [-0.1, 4.05, 24.02], [1.96, 5.85, 23.81], [0.0, 3.95, 7.19], [-1.98, 1.98, 7.24], [-1.97, 1.98, 9.99], [-3.95, 3.96, 9.96], [0.0, 7.9, 12.79], [-1.98, 1.98, 12.79], [-1.98, 1.98, 15.58], [3.95, 7.9, 15.58], [0.0, 7.9, 18.37], [-1.98, 1.98, 18.37], [-1.98, 1.98, 21.14], [0.01, 7.9, 21.17], [0.01, 7.9, 23.96], [-1.92, 1.93, 23.82], [-3.94, 9.92, 48.87], [-6.77, 4.26, 48.79], [-5.07, 7.68, 48.79], [-2.96, 6.96, 47.21], [0.99, 4.98, 47.21], [0.0, 3.01, 45.67], [-3.94, 4.97, 45.67], [-1.97, 3.99, 44.18], [-5.92, 5.97, 44.18], [-6.91, 3.99, 42.69], [-4.93, 7.94, 42.69], [-0.98, 1.03, 41.19], [-4.93, 3.0, 41.19], [0.01, 3.0, 39.7], [-3.95, 4.98, 39.7], [-3.95, 9.92, 38.2], [-5.92, 5.97, 38.2], [-6.91, 3.99, 36.7], [-4.93, 7.94, 36.7], [-0.98, 1.03, 35.21], [0.99, 4.98, 35.21], [0.01, 3.0, 33.71], [-3.95, 4.98, 33.71], [-3.95, 9.92, 32.22], [-5.92, 5.97, 32.22], [-6.91, 4.0, 30.72], [-4.94, 7.93, 30.72], [-2.98, 6.94, 29.2], [0.98, 4.9, 29.19], [-0.27, 3.11, 27.59], [-3.66, 4.87, 27.58], [-5.93, 5.96, 26.86], [-1.96, 3.99, 48.87], [-0.85, 6.24, 48.79], [-3.09, 1.76, 48.79], [-0.98, 1.03, 47.21], [-4.93, 3.0, 47.21], [-1.98, 8.93, 45.67], [1.99, 6.95, 45.67], [-3.95, 9.92, 44.18], [0.01, 7.94, 44.18], [-0.98, 5.97, 42.69], [-2.96, 2.01, 42.69], [-2.96, 6.95, 41.19], [0.99, 4.98, 41.19], [-1.97, 8.93, 39.7], [1.98, 6.95, 39.7], [-1.97, 3.99, 38.2], [0.01, 7.94, 38.2], [-0.98, 5.97, 36.7], [-2.96, 2.01, 36.7], [-2.96, 6.95, 35.21], [-4.93, 3.0, 35.21], [-1.97, 8.93, 33.71], [1.98, 6.95, 33.71], [-1.97, 3.99, 32.22], [0.01, 7.94, 32.22], [-0.98, 5.97, 30.71], [-2.97, 2.01, 30.71], [-0.96, 1.04, 29.2], [-4.92, 3.08, 29.18], [-2.24, 9.08, 27.61], [2.25, 6.8, 27.61], [0.01, 7.94, 27.66]], "largest_force_eV_per_A": 0.029}, "notes_on_the_results": {"warnings": ["GaSb's bare levels, and so the dipole, are those of its partly filled plane, and may be far from a real surface's. So may the line-up, where the crystals hardly bond.", "The joined cell has rearranged, moving an atom of Ga in GaSb by 1.4 Å, and another search could end elsewhere.", "Alone, the slab of GaSb has rearranged, moving an atom of Ga by 1.2 Å, much as in the joined cell. Its bare levels are that slab's, and the work is measured against it."]}, "run_times": ["structure search with the learned potential PET-MAD and D3 (134 atoms): 241 s on 16 vCPUs (AMD EPYC).", "r²SCAN+rVV10 potentials and edges of a bulk crystal in our DFT code, 2 runs (2 atoms): 4 to 7 s each on 16 vCPUs (AMD EPYC).", "HSE06 band edges of a bulk crystal in our DFT code, 2 runs (2 atoms): 4 to 8 s each on 16 vCPUs (AMD EPYC).", "r²SCAN+rVV10 relaxation of a slab in our DFT code, 5 runs (64 to 134 atoms): 28 to 1,237 s each on 16 vCPUs (AMD EPYC, Intel Xeon).", "r²SCAN+rVV10 single point of a slab in our DFT code, 5 runs (64 to 134 atoms): 36 to 478 s each on 16 vCPUs (AMD EPYC, Intel Xeon)."]}